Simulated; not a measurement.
{"property": "nucleation of a metal on a surface: a small cluster, flat against heaped", "metal": "Cu", "atoms": 5, "substrate": "bare MgO(100)", "series": ["Cu clusters on bare MgO(100), by the number of atoms", "Clusters of 5 atoms on bare MgO(100), by the metal", "Clusters of 5 Cu atoms, by the substrate"], "slab": "The slab was cut from the bulk crystal, with 3 planes, of which the lowest is held. Its back is bare and relaxed. Its cell has 96 atoms.", "method": "Plane-wave PAW DFT, with a dipole correction, a 2×2 k-mesh shifted off Γ and 0.03 eV of Gaussian smearing, from which the energies are extrapolated to none. r²SCAN+rVV10 (cutoff 570 eV) chose the structures. PBEsol (510 eV) and rev-vdW-DF2 (510 eV) relaxed those again wherever they give a value, with no wider search. All are on r²SCAN+rVV10's lattice. In the DFT code each final energy had a search for lower electronic states with collinear spins, which doesn't try every magnetic order. There is no spin–orbit, zero-point or thermal term, and no vibrations were calculated. The free atom is in each method's lowest state, which needn't be the real atom's.", "search": "The learned potentials PET-MAD-S v1.6.0 and PET-OMat-S v1.0.0 (with D3) and a third one relaxed 470 random, grown and altered starts, and any that split or came within 4.3 Å of its periodic image was dropped. r²SCAN+rVV10 at 450 eV on a 1×1 k-mesh shifted off Γ began to relax 16 of their low structures, and went on with 5, of which 4 had the full settings. A potential also chose some of the relaxations' steps, but every structure here ends on DFT's own forces (at most 0.06 eV/Å, or 0.08 in the other relaxed methods).", "definitions": "A cluster is heaped if an atom sits on top of others, or stands over 1.2 Å above one and clearly further from the slab, so an upright one counts. Any other is called flat, and can be tilted, puckered or even three-dimensional. Either may be a saddle. One under which a bond of the slab has parted counts apart, as reacted. Reactions, alloying and defects weren't searched for. But for their difference, the energies are of the lower of flat and heaped, and a positive binding is a gain.", "known_errors": "This method missed our own marks against measurements. In r²SCAN+rVV10, dimers' binding on metals had a median error of 47% (0.09 eV; always guessing the measured median gives 34%), too strong in 6 of 14, with the right sign in 10 of 11 changes over 0.1 eV. Lone atoms' binding, nearly all on metals, had a median error of 26% (0.53 eV; always guessing the measured median gives 15%), too strong in 21 of 26, with the right sign in 48 of 62 changes over 0.1 eV. Whether the flat cluster of six is the lower gave the observed wetting in 50 of 59 pairs, and wrongly said 'wets' in 9 and 'does not wet' in 0, while guessing that metals alone are wetted gets 50. No nitride, silica or passivated face was among these. A search of twice the effort from another seed, on 25 random pairs of this sort, ended over 0.1 eV lower for 8 of 129 structures and as much higher for 1 (by at most 1.2 eV, or 11% of that one's binding against free atoms). It found 6 forms that the first hadn't, and missed 3. With a denser mesh (and a metal one layer thicker) or a wider sheet, the binding per atom of 12 clusters of four against free atoms moved by at most 0.09 eV (2%). Heaped less flat moved by at most 0.11 eV (10% of its mean size), but for one case whose new search missed the lowest heap, by 2.0 eV.", "note": "Its flat form's atoms differ in height by 1.1 Å, so that form isn't a level layer.", "energies_eV": {"heaped less flat, for the whole cluster (positive if flat is lower)": {"r²SCAN+rVV10": -0.64, "PBEsol": -0.65, "rev-vdW-DF2": -0.44}, "binding per atom, against lone adatoms": {"r²SCAN+rVV10": 1.15, "PBEsol": 1.27, "rev-vdW-DF2": 1.12}, "binding of the last atom, against a lone adatom": {"r²SCAN+rVV10": 1.65, "PBEsol": 1.7, "rev-vdW-DF2": 1.37}, "energy per atom over the bulk metal": {"r²SCAN+rVV10": 1.62, "PBEsol": 1.58, "rev-vdW-DF2": 1.43}, "binding per atom, against free atoms": {"r²SCAN+rVV10": 2.52, "PBEsol": 2.5, "rev-vdW-DF2": 2.17}, "binding against two clusters, of 3 and 2 atoms": {"r²SCAN+rVV10": 1.95, "PBEsol": 1.93, "rev-vdW-DF2": 1.5}}, "agreement_on_the_sign": {"heaped less flat, for the whole cluster (positive if flat is lower)": "all 3 methods agree", "binding per atom, against lone adatoms": "all 3 methods agree"}, "structures_in_r²SCAN+rVV10": {"surface_cell_ang": [[11.87, 0.0], [0.0, 11.87]], "flat": {"shape": "three-dimensional", "raised_atoms": 0, "distances_between_neighbours_ang": [2.31, 2.31, 2.33, 2.35, 2.36, 2.37, 2.38], "each_atom's_nearest_in_the_slab_ang": ["Mg 3.15, O 3.61", "Mg 2.98, O 3.08", "Mg 3.07, O 3.26, O 3.45", "O 1.96", "O 1.96"], "heights_over_the_clean_slab's_highest_atom_but_H_ang": [3.08, 2.79, 2.9, 1.95, 1.94], "largest_move_of_a_slab_atom_but_H_ang": 0.13, "bader_charge_e": -0.3, "atoms'_Hirshfeld_moments_muB": [0.2, 0.2, 0.2, 0.0, 0.1], "moment_of_the_cell_muB": 1.0, "highest_filled_and_lowest_empty_level_on_the_mesh_from_the_vacuum_eV": [-4.35, -3.66], "binding_within_the_cluster_lifted_off_and_frozen_eV": 9.19, "binding_of_that_frozen_cluster_to_the_slab_eV": 2.77, "distance_to_its_periodic_image_ang": 8.2, "atoms_from_its_middle_ang": ["Cu 0.15 -0.67 0.55", "Cu 0.49 1.65 0.26", "Cu 2.31 0.24 0.37", "Cu -1.51 -1.81 -0.59", "Cu -1.45 0.58 -0.59"], "nearest_slab_atoms_ang": ["O -1.89 -2.26 -2.46", "O -1.90 0.78 -2.49", "Mg -0.24 -0.72 -2.58", "Mg -0.33 2.29 -2.53", "Mg -3.41 -0.72 -2.56", "Mg -0.33 -3.74 -2.57", "Mg 2.61 -0.73 -2.53", "O 1.13 0.77 -2.62", "Mg -3.37 2.28 -2.57", "O 1.13 -2.23 -2.58", "Mg -3.37 -3.74 -2.57"]}, "heaped": {"shape": "three-dimensional", "raised_atoms": 2, "distances_between_neighbours_ang": [2.3, 2.3, 2.31, 2.33, 2.34, 2.42, 2.43, 2.56], "each_atom's_nearest_in_the_slab_ang": ["O 1.97", "O 2.02", "O 1.95", "Mg 3.52", "Mg 3.42"], "heights_over_the_clean_slab's_highest_atom_but_H_ang": [1.93, 1.99, 1.96, 3.47, 3.42], "largest_move_of_a_slab_atom_but_H_ang": 0.12, "bader_charge_e": -0.35, "atoms'_Hirshfeld_moments_muB": [0.2, 0.0, 0.2, 0.2, 0.2], "moment_of_the_cell_muB": 1.0, "highest_filled_and_lowest_empty_level_on_the_mesh_from_the_vacuum_eV": [-3.77, -3.12], "binding_within_the_cluster_lifted_off_and_frozen_eV": 8.94, "binding_of_that_frozen_cluster_to_the_slab_eV": 3.65, "distance_to_its_periodic_image_ang": 8.4, "atoms_from_its_middle_ang": ["Cu -0.43 1.02 -0.62", "Cu 1.99 0.97 -0.56", "Cu -0.54 -1.53 -0.60", "Cu 0.71 -0.26 0.92", "Cu -1.72 -0.21 0.87"], "nearest_slab_atoms_ang": ["O -0.54 -1.85 -2.52", "O -0.57 1.18 -2.58", "O 2.47 1.17 -2.51", "Mg 0.99 -0.38 -2.59", "Mg -2.13 -0.31 -2.52", "Mg 0.93 2.71 -2.56", "Mg -2.07 2.68 -2.58", "Mg 0.97 -3.34 -2.58", "Mg -2.06 -3.33 -2.58", "Mg 3.94 -0.36 -2.59", "Mg 3.94 2.67 -2.59"]}}, "lone_adatom": {"binding_against_the_free_atom_eV": {"r²SCAN+rVV10": 1.36, "PBEsol": 1.23, "rev-vdW-DF2": 1.05}, "in_r²SCAN+rVV10": {"each_atom's_nearest_in_the_slab_ang": ["O 1.91"], "heights_over_the_clean_slab's_highest_atom_but_H_ang": [1.96], "largest_move_of_a_slab_atom_but_H_ang": 0.06, "bader_charge_e": -0.15, "atoms'_Hirshfeld_moments_muB": [0.8], "moment_of_the_cell_muB": 1.0, "highest_filled_and_lowest_empty_level_on_the_mesh_from_the_vacuum_eV": [-4.04, -2.57]}}, "free_atom's_unpaired_electrons": {"r²SCAN+rVV10": 1.0, "PBEsol": 1.0, "rev-vdW-DF2": 1.0, "HSE06+D3(BJ)": 1.0}, "bulk_metal_cohesive_energy_eV": {"r²SCAN+rVV10": 4.14, "PBEsol": 4.08, "rev-vdW-DF2": 3.6}, "clean_slab_in_r²SCAN+rVV10": {"band_edges_from_the_vacuum_on_a_2x2_mesh_through_Gamma_eV": [-5.46, -1.36]}, "other_runs": "Those of the lone adatom, the clean slab and the other references are in this pair's record of two atoms, and each smaller cluster's in its own.", "run_times": ["relaxations with a learned potential, and not DFT, 5 runs (101 atoms): 1 to 15 s each on one shared H100.", "search for a cluster's structures on the learned potential PET-MAD-S v1.6.0 (101 atoms): 290 s on 8 vCPUs (Intel Xeon).", "search for a cluster's structures on the learned potential PET-OMat-S v1.0.0 (101 atoms): 201 s on 8 vCPUs (Intel Xeon).", "r²SCAN+rVV10 points of a first look at a cluster, in the DFT code, 8 runs (101 atoms): 155 to 334 s each on 8 vCPUs (AMD EPYC, Intel Xeon).", "r²SCAN+rVV10 points of a first look at a cluster (first steps chosen on PET-MAD-S v1.6.0, corrected to them), in the DFT code, 5 runs (101 atoms): 110 to 253 s each on 8 vCPUs (AMD EPYC, Intel Xeon).", "r²SCAN+rVV10 points of a first look at a cluster (first steps chosen on PET-OMat-S v1.0.0, corrected to them), in the DFT code, 3 runs (101 atoms): 124 to 191 s each on 8 vCPUs (AMD EPYC, Intel Xeon).", "r²SCAN+rVV10 points that relax a cluster, in the DFT code (101 atoms): 177 s on 8 vCPUs (Intel Xeon).", "r²SCAN+rVV10 points that relax a cluster (first steps chosen on PET-MAD-S v1.6.0, corrected to them), in the DFT code (101 atoms): 437 s on 8 vCPUs (Intel Xeon).", "r²SCAN+rVV10 points that relax a cluster (first steps chosen on PET-OMat-S v1.0.0, corrected to them), in the DFT code, 3 runs (101 atoms): 67 to 193 s each on 8 vCPUs (AMD EPYC, Intel Xeon).", "r²SCAN+rVV10 points that relax a cluster, with the search for lower states, in the DFT code (101 atoms): 1,269 s on 16 vCPUs (AMD EPYC).", "r²SCAN+rVV10 points that relax a cluster, with the search for lower states (first steps chosen on PET-OMat-S v1.0.0, corrected to them), in the DFT code, 2 runs (101 atoms): 365 to 501 s each on 16 vCPUs (AMD EPYC).", "r²SCAN+rVV10 points that relax a cluster, with the search for lower states (first steps chosen on PET-MAD-S v1.6.0, corrected to them), in the DFT code (101 atoms): 1,167 s on 16 vCPUs (Intel Xeon).", "PBEsol points that relax a cluster, with the search for lower states (first steps chosen on PET-MAD-S v1.6.0, corrected to them), in the DFT code (101 atoms): 282 s on 16 vCPUs (AMD EPYC).", "rev-vdW-DF2 points that relax a cluster, with the search for lower states (first steps chosen on PET-MAD-S v1.6.0, corrected to them), in the DFT code (101 atoms): 326 s on 16 vCPUs (AMD EPYC).", "r²SCAN+rVV10 single points of a cluster lifted off its slab, with the search for lower states, in the DFT code, 2 runs (5 atoms): 267 to 275 s each on 8 vCPUs (Intel Xeon).", "PBEsol points that relax a cluster, with the search for lower states (first steps chosen on PET-OMat-S v1.0.0, corrected to them), in the DFT code (101 atoms): 374 s on 16 vCPUs (Intel Xeon).", "rev-vdW-DF2 points that relax a cluster, with the search for lower states (first steps chosen on PET-OMat-S v1.0.0, corrected to them), in the DFT code (101 atoms): 329 s on 16 vCPUs (AMD EPYC)."]}